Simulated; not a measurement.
{"series": "Adsorption of the compounds M(NMe2)4 on hydroxylated bixbyite Y₂O₃(111), with 3.1 bridging OH per nm²", "what_changes": "the central atom M", "about": "These values are gathered from the members' own records, and the series may have further members that aren't given here. A pair of members is compared in the methods that have both. The methods disagree on it if two put it in opposite orders, each by more than any stated margin, and it's otherwise too close to tell if one is within that margin. Signs are counted likewise. A percentage is null where the mean size is within the margin. Agreement between methods doesn't show that they're right.", "quantities": [{"quantity": "adsorption energy, in eV", "methods_and_checks": ["Plane-wave PAW DFT, with one adsorbate in a periodic slab's cell. A learned potential proposed the poses, r²SCAN+rVV10 relaxed the best, and the other functionals took its lowest structure, which they relaxed again on metals and left as it was elsewhere, so another form may be lower in them. Each value is for the lowest structure found in which the adsorbate stays whole, counted from the clean slab and the free adsorbate, and is negative for binding. A member that reacted in every start, or in effect in its lowest structure, is missing. Reactions weren't searched for and no barrier was calculated, so a member with no remark on a lower product may be only metastable too. Members can also differ in their cell, as each one's coverage shows, and unlike surfaces in their slab's thickness and in how fully they're ended."], "members": [{"member": "Ti(NMe2)4", "note": "0.5 per nm²; Ti bonded to the surface's O at 1.82 Å, with 1 O–H bond of the slab opened; its class is unchecked against measurements", "r²SCAN+rVV10": -2.27, "rev-vdW-DF2": -1.75, "RPBE-D3": -1.85, "HSE06-D3": -2.5, "ωB97M-V": -2.36}, {"member": "Zr(NMe2)4", "note": "0.5 per nm²; Zr bonded to the surface's O at 1.96 Å, with 1 O–H bond of the slab opened; its class is unchecked against measurements", "r²SCAN+rVV10": -2.79, "rev-vdW-DF2": -2.26, "RPBE-D3": -2.33, "HSE06-D3": -3.04, "ωB97M-V": -2.93}, {"member": "Sn(NMe2)4", "note": "0.5 per nm²; N bonded to the surface's Y at 2.58 Å; its class is unchecked against measurements", "r²SCAN+rVV10": -2.27, "rev-vdW-DF2": -1.79, "RPBE-D3": -1.8, "HSE06-D3": -2.4, "ωB97M-V": -2.3}], "agreement": {"margin": 0.05, "all methods": {"on_each_member's_sign": {"agree": 3, "disagree": 0}, "on_each_pair's_order": {"agree": 2, "disagree": 0, "too_close_to_tell": 1}}, "rev-vdW-DF2 against r²SCAN+rVV10": {"on_each_member's_sign": {"agree": 3, "disagree": 0}, "on_each_pair's_order": {"agree": 2, "disagree": 0, "too_close_to_tell": 1}, "mean_difference": 0.51, "mean_absolute_difference_as_percent_of_the_mean_size": 20.9, "mean_absolute_difference_in_changes_between_members_as_percent_of_their_mean_size": 9.6}, "RPBE-D3 against r²SCAN+rVV10": {"on_each_member's_sign": {"agree": 3, "disagree": 0}, "on_each_pair's_order": {"agree": 2, "disagree": 0, "too_close_to_tell": 1}, "mean_difference": 0.45, "mean_absolute_difference_as_percent_of_the_mean_size": 18.4, "mean_absolute_difference_in_changes_between_members_as_percent_of_their_mean_size": 9.6}, "HSE06-D3 against r²SCAN+rVV10": {"on_each_member's_sign": {"agree": 3, "disagree": 0}, "on_each_pair's_order": {"agree": 2, "disagree": 0, "too_close_to_tell": 1}, "mean_difference": -0.203, "mean_absolute_difference_as_percent_of_the_mean_size": 8.3, "mean_absolute_difference_in_changes_between_members_as_percent_of_their_mean_size": 23.1}, "ωB97M-V against r²SCAN+rVV10": {"on_each_member's_sign": {"agree": 3, "disagree": 0}, "on_each_pair's_order": {"agree": 2, "disagree": 0, "too_close_to_tell": 1}, "mean_difference": -0.0867, "mean_absolute_difference_as_percent_of_the_mean_size": 3.5, "mean_absolute_difference_in_changes_between_members_as_percent_of_their_mean_size": 21.2}}}]}